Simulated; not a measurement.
{"material": "P6₃/mmc AuSn(0001) on Pmc2₁ AlGaN₂(100) [wurtzite (11-20)]", "family": "metals on semiconductors and insulators", "design": {"substrate": "AlGaN2", "film": "AuSn", "fit": 1}, "method": "One abrupt interface between two stoichiometric slabs in vacuum, at 0 K, with the film strained to the substrate. Indices are on the axes of each space group's standard setting. Each crystal was relaxed beforehand in r²SCAN+rVV10 in VASP. The learned potential PET-MAD ranked its faces and endings, and with D3 chose the arrangement, and but for magnetic metals and some other magnets set the film's thinning and inner displacements and each slab's far face, which DFT holds as they are. r²SCAN+rVV10 in our DFT code (PAW, 480 eV, dipole correction) relaxed up to 6 Å on each side of the interface, and the same atoms of each slab alone, for up to three pairs of endings. The values are those of the pair with the highest work of separation less the cost of its two cuts, which is the potential's less what the bare slabs gain in DFT. Band edges are those of the unstrained bulk crystals in HSE06, plus any spin–orbit shift from r²SCAN in VASP, lined up by the atoms' potentials in each slab's middle, and followed to the interface along any field there.", "check_against_measurements": {"summary": "The barriers were compared with published measurements on 249 pairs, whatever face was measured and with a pair's two barriers related by its measured gap, and were 0.45 eV off for electrons and 0.53 for holes (root mean square), with the largest misses on wide gaps. Their differences between two substrates under one metal beat predicting none, though for electrons only narrowly without the gaps of over 5 eV, but those between two metals on one substrate didn't: they were 0.44 eV off against 0.38, though 70% of those measured at 0.2 eV or more had the right sign. The works were compared with those of 62 pairs, mostly from liquid drops on ceramics or glass and then raised by 28% (the median by which the solid metals' calculated surface energies exceed their liquids' measured surface tensions), and were 0.76 J/m² too high on average, most of all on nitrides, SiC and diamond, and their differences were worse than predicting none (1.04 against 0.54 J/m²). The dipole is unchecked. Where two metals' barriers were calculated to differ by 0.65 eV or more, the measured difference was typically a third of that, so a ranking of metals is the calculation's, and may not hold in real contacts. The 25 electron barriers that were calculated at 0.6 eV or less, with 1.5 eV or more for holes, were 0.5 eV too low on average. About a fifth of the library was added after this comparison: most of its magnets, ordered alloys and semimetals, every crystal of over 24 atoms, and those with Pr, Nd or a noble gas. Eleven electron barriers with those metals, seven of them Cr's, were then 0.77 eV off, or 0.43 without Cr on BN, which was 2.2 eV too low. Three more were stopped unfinished.", "properties": {"electron barrier": {"bar": "missed, with an error in a change of substrate of 0.63 eV, against a bar of 0.40 and 1.31 for predicting no change", "least_change_taken_as_resolved": "0.65 eV"}, "hole barrier": {"bar": "missed, with an error in a change of substrate of 0.80 eV, against a bar of 0.40 and 1.71 for predicting no change", "least_change_taken_as_resolved": "0.8 eV"}}, "failed": {"a barrier's change between two metals on one substrate": "an error of 0.44 eV, against a bar of 0.40 and 0.38 for predicting no change", "work of separation": "an error in a change of 1.04 J/m², against a bar of 0.45 and 0.54 for predicting no change"}}, "known_limit": "Against measurements of liquid metals on crystals with a gap, this method's works of separation did worse than predicting no change. They are those of ideal, clean faces, and can be many times the measured ones, above all on diamond, SiC and nitrides.", "warnings": ["Under this face, AlGaN₂'s ordered cell has planes with unlike shares of Ga and Al, where a random alloy's are alike. So its bare levels and the values belong to this ordering and ending, and needn't be the alloy's.", "AlGaN₂ is a small ordered cell, which stands for a crystal whose mixed atoms are usually disordered. Its gap and band edges may differ from a random one's by a few tenths of an eV.", "Nothing tests how far the two crystals would react in time, or whether this interface could be grown. Other faces, endings or oxygen contents can give very different values."], "caution": "Some of these results are doubtful; see the notes after them.", "substrate": {"formula": "AlGaN2", "space_group": "Pmc2_1", "lattice_lengths_A": [3.141, 5.435, 5.088], "face": "(100)", "cells_in_the_ending": 1, "outer_planes_before_relaxing": "Ga₂N₂, Al₂N₂ at 1.6 Å", "on_the_relaxed_bare_face": "each element's outermost atom lies at a depth of 0.0 Å for N, 0.2 Å for Ga and 1.5 Å for Al", "hse06_gap_eV": 4.39, "r2scan_rvv10_gap_without_spin_orbit_coupling_eV": 3.55, "spin_orbit_coupling_included": true, "bare_ionisation_energy_eV": 6.97, "bare_electron_affinity_eV": 2.58}, "film": {"formula": "AuSn", "space_group": "P6_3/mmc", "lattice_lengths_A": [4.334, 4.334, 5.586], "face": "(0001)", "cells_in_the_ending": 1, "outer_planes_before_relaxing": "Sn, Au at 1.4 Å, Sn at 2.8 Å", "on_the_relaxed_bare_face": "each element's outermost atom lies at a depth of 0.0 Å for Sn and 1.2 Å for Au", "note": "The lattice lengths are the unstrained crystal's, and the bare levels the strained film's.", "bare_work_function_eV": 4.32}, "fit": "5 cells of AuSn(0001) on 3 of AlGaN₂(100), with [1-100] along [01-1], in 83.0 Å² and 194 atoms; the film is strained by +4.9% and −2.8% in the plane and −0.4% along its normal", "values": {"electron_barrier_eV": 1.79, "hole_barrier_eV": 2.6, "work_of_separation_J_per_m2": 1.47, "shortest_distance_across_A": 2.15, "interface_dipole_eV": -0.06}, "standard_errors": {}, "definitions": {"electron_barrier_eV": "The substrate's conduction edge less the Fermi level.", "hole_barrier_eV": "The Fermi level less the substrate's valence edge.", "work_of_separation_J_per_m2": "The energy to part the interface into two relaxed slabs, with the film still strained.", "shortest_distance_across_A": "The shortest distance between an atom of the substrate and one of the film.", "interface_dipole_eV": "How far joining raises the film's levels against the substrate's, from where a common vacuum level puts them."}, "search": ["the learned potential PET-MAD, with D3's dispersion, relaxed 64 placings of 4 pairs of endings, and has a work of separation of 1.53 J/m² for this one", "AlGaN₂ ends, before relaxing and in one cell of its face, in Ga₂N₂, Al₂N₂ at 1.6 Å", "AuSn ends, before relaxing and in one cell of its face, in Sn, Au at 1.4 Å, Sn at 2.8 Å", "AlGaN₂'s indices are on its ordered cell's axes, and its (100) is the (11-20) face of its parent wurtzite"], "other_endings": ["in the same DFT with AlGaN₂ ending in Al₂N₂, Ga₂N₂ at 1.6 Å, which ranks 0.05 J/m² behind: electron barrier 1.67 eV, hole barrier 2.72 eV, dipole +0.36 eV and work of separation 1.42 J/m², with a bare ionisation energy of 6.69 eV for AlGaN₂ and Sn–N nearest across (its joined cell's furthest atom, of Sn, moved 1.40 Å; less sure, for a rearranged joined cell)", "in the same DFT with AuSn ending in Au, Sn at 1.4 Å, Au at 2.8 Å, which ranks 0.07 J/m² behind: electron barrier 2.25 eV, hole barrier 2.13 eV, dipole −0.42 eV and work of separation 1.15 J/m², with a bare work function of 4.42 eV for AuSn and Au–N nearest across (its joined cell's furthest atom, of Au, moved 2.10 Å; less sure, for a rearranged joined cell and a rearranged bare slab)"], "bonding": "shortest distance across 2.15 Å (Sn–N, the film's atom first); contacts within 1.17 times their covalent radii and 0.7 Å of both atoms' shortest: Sn–N 6.0 per nm² at 2.15–2.22 Å, Au–Ga 6.0 per nm² at 2.54–2.66 Å, Sn–Ga 1.2 per nm² at 2.68 Å", "structure": {"cell_A": [[5.088, 5.435, 0.0], [-10.175, 5.435, 0.0], [0.0, 0.0, 44.8]], "symbols": "Al Al N N Ga Ga N N Al Al N N Ga Ga N N Al Al N N Ga Ga N N Al Al N N Ga Ga N N Al Al N N Ga Ga N N Al Al N N Ga Ga N N Al Al N N Ga Ga N N Al Al N N Ga Ga N N Al Al N N Ga Ga N N Al Al N N Ga Ga N N Al Al N N Ga Ga N N Al Al N N Ga Ga N N Al Al N N Ga Ga N N Al Al N N Ga Ga N N Al Al N N Ga Ga N N Al Al N N Ga Ga N N Al Al N N Ga Ga N N Al Al N N Ga Ga N N Au Sn Au Sn Au Sn Au Sn Au Sn Au Sn Au Sn Au Sn Au Sn Au Sn Au Sn Au Sn Au Sn Au Sn Au Sn Au Sn Au Sn Au Sn Au Sn Au Sn Au Sn Au Sn Au Sn Au Sn Au Sn", "substrate_atoms": 144, "positions_from_the_learned_potential_A": [[-2.64, 8.88, 6.98], [-0.09, 7.43, 6.98], [-4.4, 9.03, 6.77], [-1.85, 7.28, 6.77], [-5.08, 4.53, 8.28], [-2.53, 6.33, 8.28], [-7.04, 4.5, 8.34], [-4.49, 6.37, 8.33], [-2.54, 9.05, 9.93], [0.0, 7.25, 9.92], [-4.44, 9.03, 9.9], [-1.89, 7.28, 9.9], [-5.08, 4.52, 11.47], [-2.54, 6.35, 11.47], [-7.04, 4.49, 11.48], [-4.5, 6.38, 11.48], [-2.54, 9.05, 13.04], [-0.0, 7.25, 13.04], [-4.43, 9.02, 13.04], [-1.89, 7.29, 13.04], [-5.09, 4.52, 14.61], [-2.55, 6.35, 14.61], [-7.05, 4.49, 14.61], [-4.51, 6.38, 14.61], [-2.54, 9.05, 16.18], [-0.0, 7.25, 16.18], [-4.43, 9.02, 16.18], [-1.89, 7.29, 16.18], [-5.09, 4.52, 17.75], [-2.55, 6.35, 17.75], [-7.05, 4.49, 17.75], [-4.51, 6.38, 17.75], [-2.55, 9.05, 19.32], [-0.01, 7.25, 19.32], [-4.44, 9.01, 19.34], [-1.9, 7.29, 19.35], [-5.1, 4.52, 20.88], [-2.55, 6.35, 20.91], [-7.06, 4.48, 20.91], [-4.51, 6.38, 20.92], [-2.56, 9.02, 22.47], [-0.02, 7.23, 22.48], [-4.45, 9.01, 22.52], [-1.9, 7.26, 22.55], [-5.08, 4.49, 23.98], [-2.54, 6.29, 24.11], [-7.02, 4.53, 23.94], [-4.49, 6.34, 23.99], [2.45, 3.44, 6.98], [-5.18, 7.43, 6.98], [0.69, 3.59, 6.77], [-6.94, 7.28, 6.77], [-5.08, 9.97, 8.28], [-7.62, 6.33, 8.28], [3.14, 4.5, 8.34], [0.6, 0.94, 8.33], [2.55, 3.61, 9.93], [-5.09, 7.25, 9.92], [0.65, 3.59, 9.9], [-6.98, 7.28, 9.9], [-5.08, 9.96, 11.47], [-7.63, 6.35, 11.47], [3.13, 4.49, 11.48], [0.59, 0.94, 11.48], [2.54, 3.62, 13.04], [-5.09, 7.25, 13.04], [0.66, 3.58, 13.04], [-6.98, 7.29, 13.04], [-5.09, 9.95, 14.61], [-7.63, 6.35, 14.61], [3.12, 4.49, 14.61], [0.58, 0.94, 14.61], [2.54, 3.62, 16.18], [-5.09, 7.25, 16.18], [0.66, 3.58, 16.18], [-6.98, 7.29, 16.18], [-5.09, 9.95, 17.75], [-7.63, 6.35, 17.75], [3.12, 4.49, 17.75], [0.58, 0.94, 17.75], [2.55, 3.61, 19.31], [-5.08, 7.25, 19.32], [0.65, 3.59, 19.33], [-6.97, 7.28, 19.33], [-5.09, 9.97, 20.89], [-7.64, 6.35, 20.88], [3.13, 4.5, 20.89], [0.59, 0.94, 20.85], [2.54, 3.63, 22.44], [-5.09, 7.26, 22.48], [0.67, 3.58, 22.45], [-6.96, 7.31, 22.47], [-5.1, 10.1, 23.99], [-7.74, 6.36, 23.93], [3.14, 4.57, 23.96], [0.59, 0.97, 23.88], [-2.64, 3.44, 6.98], [-0.09, 1.99, 6.98], [-4.4, 3.59, 6.77], [-1.85, 1.84, 6.77], [0.01, 4.53, 8.28], [2.55, 6.33, 8.28], [-1.95, 4.5, 8.34], [0.6, 6.37, 8.33], [-2.54, 3.61, 9.93], [0.0, 1.82, 9.92], [-4.44, 3.59, 9.9], [-1.89, 1.84, 9.9], [0.0, 4.52, 11.47], [2.55, 6.35, 11.47], [-1.96, 4.49, 11.48], [0.59, 6.38, 11.48], [-2.54, 3.62, 13.04], [-0.0, 1.82, 13.04], [-4.43, 3.58, 13.04], [-1.89, 1.85, 13.04], [-0.0, 4.52, 14.61], [2.54, 6.35, 14.61], [-1.96, 4.49, 14.61], [0.58, 6.38, 14.61], [-2.54, 3.62, 16.18], [-0.0, 1.82, 16.18], [-4.43, 3.58, 16.18], [-1.89, 1.85, 16.18], [-0.0, 4.52, 17.75], [2.54, 6.35, 17.75], [-1.96, 4.49, 17.75], [0.58, 6.38, 17.75], [-2.55, 3.62, 19.31], [-0.0, 1.82, 19.3], [-4.44, 3.58, 19.34], [-1.9, 1.86, 19.31], [-0.01, 4.53, 20.87], [2.53, 6.34, 20.85], [-1.96, 4.51, 20.87], [0.57, 6.38, 20.9], [-2.55, 3.61, 22.4], [-0.0, 1.83, 22.4], [-4.43, 3.55, 22.47], [-1.89, 1.87, 22.39], [0.02, 4.47, 24.0], [2.58, 6.42, 23.97], [-1.92, 4.47, 23.94], [0.62, 6.31, 24.0], [-6.93, 7.33, 38.03], [2.61, 4.29, 37.14], [-6.61, 6.15, 35.31], [-4.96, 8.14, 33.98], [-6.67, 6.36, 32.55], [2.85, 3.39, 31.16], [-6.77, 6.42, 29.7], [-4.93, 8.19, 28.73], [-7.66, 6.83, 26.45], [2.9, 4.02, 26.01], [0.19, 5.16, 38.03], [-0.44, 7.55, 37.14], [0.51, 3.97, 35.31], [2.16, 5.96, 33.98], [0.46, 4.19, 32.55], [-0.2, 6.65, 31.16], [0.43, 4.24, 29.69], [2.13, 6.05, 28.54], [0.28, 3.79, 26.61], [0.28, 6.63, 26.12], [-0.83, 0.81, 38.03], [-1.46, 3.2, 37.14], [4.58, 5.06, 35.31], [1.15, 1.62, 33.98], [4.53, 5.28, 32.55], [-1.22, 2.31, 31.16], [4.5, 5.25, 29.71], [0.97, 1.75, 28.64], [-4.88, 10.32, 26.77], [-2.13, 3.1, 25.62], [-2.86, 8.42, 38.03], [-8.59, 5.37, 37.14], [-2.54, 7.24, 35.31], [-5.98, 3.79, 33.98], [-2.6, 7.45, 32.55], [-8.34, 4.48, 31.16], [-2.53, 7.33, 29.68], [-6.0, 3.94, 28.85], [-2.33, 6.92, 26.68], [-7.5, 4.08, 25.97], [-3.88, 4.07, 38.03], [-4.52, 6.46, 37.14], [-3.56, 2.89, 35.31], [-1.91, 4.88, 33.98], [-3.61, 3.1, 32.55], [-4.27, 5.57, 31.16], [-3.57, 3.06, 29.71], [-1.95, 4.79, 28.39], [-4.62, 3.89, 26.46], [-4.97, 6.59, 26.09]], "relaxed_positions_A": [[-2.64, 8.88, 6.98], [-0.09, 7.43, 6.98], [-4.4, 9.03, 6.77], [-1.85, 7.28, 6.77], [-5.08, 4.53, 8.28], [-2.53, 6.33, 8.28], [-7.04, 4.5, 8.34], [-4.49, 6.37, 8.33], [-2.54, 9.05, 9.93], [0.0, 7.25, 9.92], [-4.44, 9.03, 9.9], [-1.89, 7.28, 9.9], [-5.08, 4.52, 11.47], [-2.54, 6.35, 11.47], [-7.04, 4.49, 11.48], [-4.5, 6.38, 11.48], [-2.54, 9.05, 13.04], [-0.0, 7.25, 13.04], [-4.43, 9.02, 13.04], [-1.89, 7.29, 13.04], [-5.09, 4.52, 14.61], [-2.55, 6.35, 14.61], [-7.05, 4.49, 14.61], [-4.51, 6.38, 14.61], [-2.54, 9.05, 16.18], [-0.0, 7.25, 16.18], [-4.43, 9.02, 16.18], [-1.89, 7.29, 16.18], [-5.09, 4.52, 17.75], [-2.55, 6.35, 17.75], [-7.05, 4.49, 17.75], [-4.51, 6.38, 17.75], [-2.55, 9.06, 19.33], [-0.01, 7.25, 19.33], [-4.44, 9.02, 19.34], [-1.9, 7.29, 19.34], [-5.1, 4.52, 20.91], [-2.55, 6.35, 20.93], [-7.05, 4.48, 20.92], [-4.51, 6.38, 20.91], [-2.56, 9.02, 22.49], [-0.01, 7.23, 22.5], [-4.44, 9.02, 22.52], [-1.89, 7.26, 22.55], [-5.06, 4.5, 24.01], [-2.53, 6.27, 24.13], [-7.0, 4.53, 23.97], [-4.48, 6.35, 24.01], [2.45, 3.44, 6.98], [-5.18, 7.43, 6.98], [0.69, 3.59, 6.77], [-6.94, 7.28, 6.77], [-5.08, 9.97, 8.28], [-7.62, 6.33, 8.28], [3.14, 4.5, 8.34], [0.6, 0.94, 8.33], [2.55, 3.61, 9.93], [-5.09, 7.25, 9.92], [0.65, 3.59, 9.9], [-6.98, 7.28, 9.9], [-5.08, 9.96, 11.47], [-7.63, 6.35, 11.47], [3.13, 4.49, 11.48], [0.59, 0.94, 11.48], [2.54, 3.62, 13.04], [-5.09, 7.25, 13.04], [0.66, 3.58, 13.04], [-6.98, 7.29, 13.04], [-5.09, 9.95, 14.61], [-7.63, 6.35, 14.61], [3.12, 4.49, 14.61], [0.58, 0.94, 14.61], [2.54, 3.62, 16.18], [-5.09, 7.25, 16.18], [0.66, 3.58, 16.18], [-6.98, 7.29, 16.18], [-5.09, 9.95, 17.75], [-7.63, 6.35, 17.75], [3.12, 4.49, 17.75], [0.58, 0.94, 17.75], [2.55, 3.61, 19.32], [-5.08, 7.25, 19.34], [0.66, 3.59, 19.32], [-6.97, 7.28, 19.33], [-5.08, 9.96, 20.92], [-7.64, 6.35, 20.9], [3.14, 4.49, 20.88], [0.59, 0.94, 20.83], [2.55, 3.64, 22.46], [-5.08, 7.27, 22.49], [0.67, 3.58, 22.44], [-6.96, 7.32, 22.47], [-5.08, 10.09, 24.05], [-7.72, 6.36, 23.95], [3.15, 4.58, 23.97], [0.61, 0.95, 23.84], [-2.64, 3.44, 6.98], [-0.09, 1.99, 6.98], [-4.4, 3.59, 6.77], [-1.85, 1.84, 6.77], [0.01, 4.53, 8.28], [2.55, 6.33, 8.28], [-1.95, 4.5, 8.34], [0.6, 6.37, 8.33], [-2.54, 3.61, 9.93], [0.0, 1.82, 9.92], [-4.44, 3.59, 9.9], [-1.89, 1.84, 9.9], [0.0, 4.52, 11.47], [2.55, 6.35, 11.47], [-1.96, 4.49, 11.48], [0.59, 6.38, 11.48], [-2.54, 3.62, 13.04], [-0.0, 1.82, 13.04], [-4.43, 3.58, 13.04], [-1.89, 1.85, 13.04], [-0.0, 4.52, 14.61], [2.54, 6.35, 14.61], [-1.96, 4.49, 14.61], [0.58, 6.38, 14.61], [-2.54, 3.62, 16.18], [-0.0, 1.82, 16.18], [-4.43, 3.58, 16.18], [-1.89, 1.85, 16.18], [-0.0, 4.52, 17.75], [2.54, 6.35, 17.75], [-1.96, 4.49, 17.75], [0.58, 6.38, 17.75], [-2.55, 3.62, 19.32], [-0.01, 1.82, 19.3], [-4.44, 3.59, 19.33], [-1.9, 1.86, 19.31], [-0.01, 4.53, 20.89], [2.53, 6.34, 20.86], [-1.96, 4.51, 20.87], [0.57, 6.38, 20.9], [-2.54, 3.61, 22.42], [0.0, 1.83, 22.4], [-4.42, 3.55, 22.47], [-1.88, 1.87, 22.37], [0.03, 4.46, 24.03], [2.6, 6.43, 23.98], [-1.91, 4.45, 23.96], [0.63, 6.31, 24.01], [-6.91, 7.34, 38.04], [2.63, 4.3, 37.14], [-6.59, 6.16, 35.31], [-4.94, 8.15, 33.98], [-6.65, 6.38, 32.55], [2.87, 3.41, 31.16], [-6.85, 6.43, 29.69], [-4.93, 8.13, 28.76], [-7.67, 6.79, 26.45], [2.93, 4.01, 26.04], [0.21, 5.17, 38.04], [-0.43, 7.56, 37.14], [0.53, 3.99, 35.31], [2.18, 5.98, 33.98], [0.48, 4.2, 32.55], [-0.18, 6.67, 31.16], [0.47, 4.26, 29.67], [2.19, 6.05, 28.53], [0.33, 3.71, 26.53], [0.31, 6.62, 26.14], [-0.81, 0.82, 38.04], [-1.44, 3.21, 37.14], [4.6, 5.07, 35.31], [1.16, 1.63, 33.98], [4.55, 5.29, 32.55], [-1.2, 2.32, 31.16], [4.52, 5.19, 29.7], [0.9, 1.72, 28.6], [-4.8, 10.22, 26.69], [-2.11, 3.05, 25.67], [-2.84, 8.43, 38.04], [-8.57, 5.38, 37.14], [-2.52, 7.25, 35.31], [-5.96, 3.8, 33.98], [-2.58, 7.46, 32.55], [-8.32, 4.49, 31.16], [-2.51, 7.3, 29.64], [-6.0, 3.95, 28.85], [-2.31, 6.84, 26.65], [-7.41, 4.01, 26.02], [-3.86, 4.08, 38.04], [-4.5, 6.47, 37.14], [-3.54, 2.9, 35.31], [-1.89, 4.89, 33.98], [-3.59, 3.11, 32.55], [-4.25, 5.58, 31.16], [-3.58, 3.05, 29.72], [-1.94, 4.75, 28.4], [-4.57, 3.94, 26.46], [-4.99, 6.67, 26.12]], "largest_force_eV_per_A": 0.051}, "notes_on_the_results": {"warnings": ["The joined cell has rearranged, moving an atom of Sn in AuSn by 1.4 Å, and another search could end elsewhere."]}, "run_times": ["structure search with the learned potential PET-MAD and D3 (194 atoms): 848 s on 16 vCPUs (AMD EPYC).", "r²SCAN+rVV10 potentials and edges of a bulk crystal in our DFT code (8 atoms): 5 s on 16 vCPUs (AMD EPYC).", "HSE06 band edges of a bulk crystal in our DFT code (8 atoms): 7 s on 16 vCPUs (AMD EPYC).", "r²SCAN+rVV10 relaxation of a slab in our DFT code, 7 runs (50 to 194 atoms): 57 to 669 s each on 16 vCPUs (AMD EPYC).", "r²SCAN+rVV10 single point of a slab in our DFT code, 3 runs (194 atoms): 417 to 527 s each on 60 vCPUs (AMD EPYC, Intel Xeon).", "r²SCAN+rVV10 single point of a slab in our DFT code, 4 runs (50 to 144 atoms): 91 to 299 s each on 16 vCPUs (AMD EPYC, Intel Xeon)."]}